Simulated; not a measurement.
{"formula": "Mn4Pd15Au", "space_group": "P4/mmm", "property": "Bader charges", "method": {"name": "r²SCAN, with Bader's analysis of the density", "program": "our DFT code", "known_error": "In our tests on over 100 crystals, our DFT code's and VASP's mean charges of an element differed by 0.01 e in the median, and by about 0.3 e at most, in perchlorates, where our DFT code's match a calculation with all the electrons."}, "notes": ["Sites are numbered by element in the order of the structure's list, and are given only where an element's atoms differ by 0.05 e or more.", "A Bader charge is not an oxidation state: in a salt it's usually smaller, and in an alloy it also counts how the atoms share the space.", "Our own script averages the atoms' charges, and gives any maximum of the density on a bond between two like atoms of a non-metal or metalloid to those atoms.", "Electrons between the atoms, as in an electride, count as an atom's unless the density has a maximum there.", "The values leave out spin–orbit coupling.", "The remaining notes are on the crystal's structure and ground state.", "r²SCAN can give a metal moments that are too large, or that the real one lacks, and can choose the wrong order."], "caution": "The crystal's structure or ground state is in some doubt; see the notes after the results.", "structure": {"cell": {"a": 3.914, "c": 19.584}, "sites": [["Mn", "2g", 0, 0, 0.2021], ["Mn", "2g", 0, 0, 0.4009], ["Pd", "1c", 0.5, 0.5, 0], ["Pd", "2e", 0, 0.5, 0.5], ["Pd", "2h", 0.5, 0.5, 0.2028], ["Pd", "2h", 0.5, 0.5, 0.4007], ["Pd", "4i", 0, 0.5, 0.104], ["Pd", "4i", 0, 0.5, 0.3016], ["Au", "1a", 0, 0, 0]], "relaxed_in": "r²SCAN", "starting_structure": "a guess, made by putting other elements into another crystal's structure, and relaxing or resizing it with learned potentials"}, "values": {"mean_charges_e": {"Mn": 0.97, "Pd": -0.25, "Au": -0.17}, "charges_of_unlike_sites_e": {"Pd1": 0.01, "Pd2": -0.33, "Pd3": -0.29, "Pd4": -0.32, "Pd5": -0.15, "Pd6": -0.32}, "mean_basin_volumes_Å3": {"Mn": 10.8, "Pd": 16.0, "Au": 17.2}}, "ground_state": {"method": "r²SCAN", "program": "our DFT code", "energy_above_hull_meV_per_atom": 6, "magnetic_order": "antiferromagnetic", "kind_of_order_is_decided_in_this_method": false}, "notes_on_the_results": {"notes": ["The remaining notes are on the crystal's structure and ground state.", "The magnetic order is undecided, since the lowest states are too close to rank with confidence."]}, "run_times": {"this_property": ["Our DFT code, r²SCAN single point with Bader charges (40 atoms, 392 k-points, spin-polarised): 7.3 min on 16 vCPUs (Intel Xeon)."]}}